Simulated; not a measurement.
{"series": "Adsorption of the hydrogen halides on GaAs(100)-(2×2), ending in As dimers with one H each", "what_changes": "the halogen", "about": "These values are gathered from the members' own records, and the series may have further members that aren't given here. A pair of members is compared in the methods that have both. The methods disagree on it if two put it in opposite orders, each by more than any stated margin, and it's otherwise too close to tell if one is within that margin. Signs are counted likewise. A percentage is null where the mean size is within the margin. Agreement between methods doesn't show that they're right.", "quantities": [{"quantity": "adsorption energy, in eV", "methods_and_checks": ["Plane-wave PAW DFT, with one adsorbate in a periodic slab's cell. A learned potential proposed the poses, r²SCAN+rVV10 relaxed the best, and the other functionals took its lowest structure, which they relaxed again on metals and left as it was elsewhere, so another form may be lower in them. Each value is for the lowest structure found in which the adsorbate stays whole, counted from the clean slab and the free adsorbate, and is negative for binding. A member that reacted in every start, or in effect in its lowest structure, is missing. Reactions weren't searched for and no barrier was calculated, so a member with no remark on a lower product may be only metastable too. Members can also differ in their cell, as each one's coverage shows, and unlike surfaces in their slab's thickness and in how fully they're ended."], "members": [{"member": "HF", "note": "0.8 per nm²; no bond to the surface; its class is unchecked against measurements", "r²SCAN+rVV10": -0.32, "rev-vdW-DF2": -0.26, "RPBE-D3": -0.24, "HSE06-D3": -0.28, "ωB97M-V": -0.29}, {"member": "HCl", "note": "0.8 per nm²; no bond to the surface; its class is unchecked against measurements", "r²SCAN+rVV10": -0.33, "rev-vdW-DF2": -0.28, "RPBE-D3": -0.3, "HSE06-D3": -0.38, "ωB97M-V": -0.32}, {"member": "HBr", "note": "0.8 per nm²; no bond to the surface; its class is unchecked against measurements", "r²SCAN+rVV10": -0.37, "rev-vdW-DF2": -0.31, "RPBE-D3": -0.36, "HSE06-D3": -0.46, "ωB97M-V": -0.33}], "agreement": {"margin": 0.05, "all methods": {"on_each_member's_sign": {"agree": 3, "disagree": 0}, "on_each_pair's_order": {"agree": 0, "disagree": 0, "too_close_to_tell": 3}}, "rev-vdW-DF2 against r²SCAN+rVV10": {"on_each_member's_sign": {"agree": 3, "disagree": 0}, "on_each_pair's_order": {"agree": 0, "disagree": 0, "too_close_to_tell": 3}, "mean_difference": 0.0567, "mean_absolute_difference_as_percent_of_the_mean_size": 16.7, "mean_absolute_difference_in_changes_between_members_as_percent_of_their_mean_size": null}, "RPBE-D3 against r²SCAN+rVV10": {"on_each_member's_sign": {"agree": 3, "disagree": 0}, "on_each_pair's_order": {"agree": 0, "disagree": 0, "too_close_to_tell": 3}, "mean_difference": 0.04, "mean_absolute_difference_as_percent_of_the_mean_size": 11.8, "mean_absolute_difference_in_changes_between_members_as_percent_of_their_mean_size": null}, "HSE06-D3 against r²SCAN+rVV10": {"on_each_member's_sign": {"agree": 3, "disagree": 0}, "on_each_pair's_order": {"agree": 0, "disagree": 0, "too_close_to_tell": 3}, "mean_difference": -0.0333, "mean_absolute_difference_as_percent_of_the_mean_size": 17.6, "mean_absolute_difference_in_changes_between_members_as_percent_of_their_mean_size": null}, "ωB97M-V against r²SCAN+rVV10": {"on_each_member's_sign": {"agree": 3, "disagree": 0}, "on_each_pair's_order": {"agree": 0, "disagree": 0, "too_close_to_tell": 3}, "mean_difference": 0.0267, "mean_absolute_difference_as_percent_of_the_mean_size": 7.8, "mean_absolute_difference_in_changes_between_members_as_percent_of_their_mean_size": null}}}]}